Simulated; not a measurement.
{"formula": "Ni3Bi2", "space_group": "Ibam", "property": "Bader charges", "method": {"name": "r²SCAN, with Bader's analysis of the density", "program": "our DFT code", "known_error": "In our tests on over 100 crystals, our DFT code's and VASP's mean charges of an element differed by 0.01 e in the median, and by about 0.3 e at most, in perchlorates, where our DFT code's match a calculation with all the electrons."}, "notes": ["Sites are numbered by element in the order of the structure's list, and are given only where an element's atoms differ by 0.05 e or more.", "A Bader charge is not an oxidation state: in a salt it's usually smaller, and in an alloy it also counts how the atoms share the space.", "Our own script averages the atoms' charges, and gives any maximum of the density on a bond between two like atoms of a non-metal or metalloid to those atoms.", "Electrons between the atoms, as in an electride, count as an atom's unless the density has a maximum there.", "The values leave out spin–orbit coupling."], "caution": "The crystal's structure or ground state is in some doubt; see the notes after the results.", "structure": {"cell": {"a": 5.933, "b": 14.883, "c": 4.448}, "sites": [["Ni", "4a", 0, 0, 0.25], ["Ni", "8j", 0.1495, 0.4486, 0], ["Bi", "8j", 0.2472, 0.139, 0]], "relaxed_in": "r²SCAN", "starting_structure": "a guess, made by putting other elements into a known structure and scaling its cell"}, "values": {"mean_charges_e": {"Ni": -0.16, "Bi": 0.24}, "charges_of_unlike_sites_e": {"Ni1": -0.21, "Ni2": -0.13}, "mean_basin_volumes_Å3": {"Ni": 12.6, "Bi": 30.2}}, "ground_state": {"method": "r²SCAN", "program": "our DFT code", "energy_above_hull_meV_per_atom": 110, "magnetic_order": "none"}, "notes_on_the_results": {"notes": ["The remaining notes are on the crystal's structure and ground state.", "The crystal's relaxation moved far from the starting structure."]}, "run_times": {"this_property": ["Our DFT code, r²SCAN single point with Bader charges (10 atoms, 480 k-points): 72 s on 4 vCPUs (AMD EPYC)."]}}